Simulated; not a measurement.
{"series": "Light impurities in C49 TiSi₂, at Ti vacancies", "what_changes": "the guest", "about": "These values are gathered from the members' own records, and the series may have further members that aren't given here. A pair of members is compared in the methods that have both. The methods disagree on it if two put it in opposite orders, each by more than any stated margin, and it's otherwise too close to tell if one is within that margin. Signs are counted likewise. A percentage is null where the mean size is within the margin. Agreement between methods doesn't show that they're right.", "quantities": [{"quantity": "the static solution energy from the guest's element, with the removed atom going to its own pure element, in eV", "methods_and_checks": ["Calculated in VASP, in an ideal crystal, at r²SCAN's structures, which began from learned potentials' searches. The other methods are single points. We found no sound measurement for this sort of guest and host, so these values are unchecked."], "members": [{"member": "H", "note": "The guest's element is taken as H₂ gas.", "r²SCAN": 3.73, "r²SCAN+rVV10": 3.75, "PBEsol": 3.47, "RPBE": 3.49}, {"member": "He", "note": "The guest's element is taken as He gas.", "r²SCAN": 4.08, "r²SCAN+rVV10": 4.1, "PBEsol": 3.97, "RPBE": 3.87}, {"member": "B", "note": "The guest's element is taken as α-rhombohedral B. That vacancy isn't a plain one: with the guest a host atom leaves its site.", "r²SCAN": 4.47, "r²SCAN+rVV10": 4.48, "PBEsol": 4.25, "RPBE": 3.96}, {"member": "C", "note": "The guest's element is taken as diamond, which is not its standard state.", "r²SCAN": 4.74, "r²SCAN+rVV10": 4.84, "PBEsol": 4.8, "RPBE": 4.36}, {"member": "N", "note": "The guest's element is taken as N₂ gas.", "r²SCAN": 2.98, "r²SCAN+rVV10": 2.94, "PBEsol": 2.99, "RPBE": 3.11}, {"member": "O", "note": "The guest's element is taken as O₂ gas.", "r²SCAN": 1.22, "r²SCAN+rVV10": 1.19, "PBEsol": 1.2, "RPBE": 1.35}, {"member": "F", "note": "The guest's element is taken as F₂ gas. That vacancy isn't a plain one: with the guest a host atom leaves its site.", "r²SCAN": 1.53, "r²SCAN+rVV10": 1.48, "PBEsol": 1.53, "RPBE": 1.57}, {"member": "P", "note": "The guest's element is taken as P₂ gas, which is not its standard state. In the lowest interstitial at least one of the host's atoms has left its own site, which may take a high barrier. The values assume that such an atom stays near, though it may go off altogether and leave the guest with a vacancy. By the quicker settings, the guest in the undisturbed crystal lies about 0.9 eV higher, and would have a higher solution energy, a stronger binding to vacancies and perhaps a lower barrier, by up to that much. Its own record lists a doubt.", "r²SCAN": 3.61, "r²SCAN+rVV10": 3.47, "PBEsol": 3.1, "RPBE": 3.37}, {"member": "S", "note": "The guest's element is taken as S₂ gas, which is not its standard state.", "r²SCAN": 4.15, "r²SCAN+rVV10": 4.03, "PBEsol": 3.58, "RPBE": 3.91}, {"member": "Cl", "note": "The guest's element is taken as Cl₂ gas.", "r²SCAN": 5.99, "r²SCAN+rVV10": 5.89, "PBEsol": 5.47, "RPBE": 5.73}, {"member": "Ar", "note": "The guest's element is taken as Ar gas. In the lowest interstitial at least one of the host's atoms has left its own site, which may take a high barrier. The values assume that such an atom stays near, though it may go off altogether and leave the guest with a vacancy. Its own record lists a doubt.", "r²SCAN": 9.56, "r²SCAN+rVV10": 9.44, "PBEsol": 8.9, "RPBE": 9.15}, {"member": "Br", "note": "The guest's element is taken as Br₂ gas, which is not its standard state. In the lowest interstitial at least one of the host's atoms has left its own site, which may take a high barrier. The values assume that such an atom stays near, though it may go off altogether and leave the guest with a vacancy. Its own record lists a doubt.", "r²SCAN": 7.19, "r²SCAN+rVV10": 7.07, "PBEsol": 6.57, "RPBE": 6.83}, {"member": "I", "note": "The guest's element is taken as I₂ gas, which is not its standard state. In the lowest interstitial at least one of the host's atoms has left its own site, which may take a high barrier. The values assume that such an atom stays near, though it may go off altogether and leave the guest with a vacancy. That vacancy isn't a plain one: with the guest a host atom takes another element's site. Its own record lists a doubt.", "r²SCAN": 8.49, "r²SCAN+rVV10": 8.28, "PBEsol": 7.54, "RPBE": 7.93}], "agreement": {"margin": 0.03, "all methods": {"on_each_member's_sign": {"agree": 13, "disagree": 0}, "on_each_pair's_order": {"agree": 77, "disagree": 1}}, "r²SCAN+rVV10 against r²SCAN": {"on_each_member's_sign": {"agree": 13, "disagree": 0}, "on_each_pair's_order": {"agree": 77, "disagree": 1}, "mean_difference": -0.06, "mean_absolute_difference_as_percent_of_the_mean_size": 1.7, "mean_absolute_difference_in_changes_between_members_as_percent_of_their_mean_size": 3.5}, "PBEsol against r²SCAN": {"on_each_member's_sign": {"agree": 13, "disagree": 0}, "on_each_pair's_order": {"agree": 77, "disagree": 1}, "mean_difference": -0.336, "mean_absolute_difference_as_percent_of_the_mean_size": 7.3, "mean_absolute_difference_in_changes_between_members_as_percent_of_their_mean_size": 13.2}, "RPBE against r²SCAN": {"on_each_member's_sign": {"agree": 13, "disagree": 0}, "on_each_pair's_order": {"agree": 78, "disagree": 0}, "mean_difference": -0.239, "mean_absolute_difference_as_percent_of_the_mean_size": 6.0, "mean_absolute_difference_in_changes_between_members_as_percent_of_their_mean_size": 8.9}}}, {"quantity": "the static binding energy of an interstitial guest to the vacancy, positive where they attract, in eV", "methods_and_checks": ["Calculated in VASP, in an ideal crystal, at r²SCAN's structures, which began from learned potentials' searches. The other methods are single points. We found no sound measurement for this sort of guest and host, so these values are unchecked."], "members": [{"member": "H", "r²SCAN": 0.34, "r²SCAN+rVV10": 0.34, "PBEsol": 0.39, "RPBE": 0.32}, {"member": "He", "r²SCAN": 2.95, "r²SCAN+rVV10": 2.98, "PBEsol": 2.78, "RPBE": 2.72}, {"member": "B", "note": "That vacancy isn't a plain one: with the guest a host atom leaves its site.", "r²SCAN": 0.76, "r²SCAN+rVV10": 0.84, "PBEsol": 0.96, "RPBE": 0.81}, {"member": "C", "r²SCAN": 0.62, "r²SCAN+rVV10": 0.62, "PBEsol": 0.58, "RPBE": 0.53}, {"member": "N", "r²SCAN": 1.07, "r²SCAN+rVV10": 1.07, "PBEsol": 0.88, "RPBE": 0.96}, {"member": "O", "r²SCAN": 1.04, "r²SCAN+rVV10": 1.05, "PBEsol": 1.04, "RPBE": 1.02}, {"member": "F", "note": "That vacancy isn't a plain one: with the guest a host atom leaves its site.", "r²SCAN": 1.75, "r²SCAN+rVV10": 1.82, "PBEsol": 1.99, "RPBE": 1.78}, {"member": "P", "note": "In the lowest interstitial at least one of the host's atoms has left its own site, which may take a high barrier. The values assume that such an atom stays near, though it may go off altogether and leave the guest with a vacancy. By the quicker settings, the guest in the undisturbed crystal lies about 0.9 eV higher, and would have a higher solution energy, a stronger binding to vacancies and perhaps a lower barrier, by up to that much. Its own record lists a doubt.", "r²SCAN": 2.81, "r²SCAN+rVV10": 2.87, "PBEsol": 3.03, "RPBE": 2.77}, {"member": "S", "r²SCAN": 3.07, "r²SCAN+rVV10": 3.13, "PBEsol": 3.11, "RPBE": 2.86}, {"member": "Cl", "r²SCAN": 2.92, "r²SCAN+rVV10": 2.98, "PBEsol": 3.05, "RPBE": 2.8}, {"member": "Ar", "note": "In the lowest interstitial at least one of the host's atoms has left its own site, which may take a high barrier. The values assume that such an atom stays near, though it may go off altogether and leave the guest with a vacancy. Its own record lists a doubt.", "r²SCAN": 4.16, "r²SCAN+rVV10": 4.28, "PBEsol": 4.6, "RPBE": 4.13}, {"member": "Br", "note": "In the lowest interstitial at least one of the host's atoms has left its own site, which may take a high barrier. The values assume that such an atom stays near, though it may go off altogether and leave the guest with a vacancy. Its own record lists a doubt.", "r²SCAN": 3.08, "r²SCAN+rVV10": 3.15, "PBEsol": 3.54, "RPBE": 3.01}, {"member": "I", "note": "In the lowest interstitial at least one of the host's atoms has left its own site, which may take a high barrier. The values assume that such an atom stays near, though it may go off altogether and leave the guest with a vacancy. That vacancy isn't a plain one: with the guest a host atom takes another element's site. Its own record lists a doubt.", "r²SCAN": 3.16, "r²SCAN+rVV10": 3.27, "PBEsol": 3.68, "RPBE": 3.16}], "agreement": {"margin": 0.03, "all methods": {"on_each_member's_sign": {"agree": 13, "disagree": 0}, "on_each_pair's_order": {"agree": 72, "disagree": 2, "too_close_to_tell": 4}}, "r²SCAN+rVV10 against r²SCAN": {"on_each_member's_sign": {"agree": 13, "disagree": 0}, "on_each_pair's_order": {"agree": 75, "disagree": 0, "too_close_to_tell": 3}, "mean_difference": 0.0515, "mean_absolute_difference_as_percent_of_the_mean_size": 2.4, "mean_absolute_difference_in_changes_between_members_as_percent_of_their_mean_size": 3.3}, "PBEsol against r²SCAN": {"on_each_member's_sign": {"agree": 13, "disagree": 0}, "on_each_pair's_order": {"agree": 72, "disagree": 2, "too_close_to_tell": 4}, "mean_difference": 0.146, "mean_absolute_difference_as_percent_of_the_mean_size": 9.7, "mean_absolute_difference_in_changes_between_members_as_percent_of_their_mean_size": 18.9}, "RPBE against r²SCAN": {"on_each_member's_sign": {"agree": 13, "disagree": 0}, "on_each_pair's_order": {"agree": 73, "disagree": 1, "too_close_to_tell": 4}, "mean_difference": -0.0662, "mean_absolute_difference_as_percent_of_the_mean_size": 3.7, "mean_absolute_difference_in_changes_between_members_as_percent_of_their_mean_size": 6.8}}}]}